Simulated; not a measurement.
{"series": "Wet etching by H₂O₂ with H₃O⁺, as an oxidant, with 3 further water molecules: Si(SiH₃)–SiH₃, with OH or F on the centre", "what_changes": "the number of F groups on the centre", "about": "These values are gathered from the members' own records, and the series may have further members that aren't given here. A pair of members is compared in the methods that have both. The methods disagree on it if two put it in opposite orders, each by more than any stated margin, and it's otherwise too close to tell if one is within that margin. Signs are counted likewise. A percentage is null where the mean size is within the margin. Agreement between methods doesn't show that they're right.", "quantities": [{"quantity": "the free-energy barrier at 25 °C, in kJ/mol, as the largest rise from the separate reactants, their complex or an intermediate", "methods_and_checks": ["Each cluster is a free molecule, whose name gives the bond that breaks after a dash, or as atoms 1 and 2 of its SMILES, and one step's rate isn't a film's etch rate. The functionals' values are def2-TZVPD single points by PySCF 2.15.1, in SMD water unless another continuum is named, on B3LYP-D4's structures, which a learned potential proposed, and with B3LYP-D4's vibrations. Any CCSD(T) is Psi4 1.11's DLPNO, with MP2's correction to the basis limit and ωB97M-V's solvation. The separate reactants are the cluster alone, and the etchant with its waters, each at 1 mol/L but for water, which is pure. Every method's barrier is along the path whose top is the lowest found by ωB97M-V, though it may start from a minimum beside that path, and every method's highest free energy is on that same path, which needn't be the lowest by the other methods. These calculations missed their check against measurements. ωB97M-V's barriers are 13 kJ/mol (17%) off on average for molecules in water, and order 49 of 53 clearly different pairs rightly, but its differences are about as far off as the measured ones are large. Against films' etch rates it's 27 kJ/mol (30%) off for Si, Ge and their compounds, and 44 (54%) too low for metals' oxides. It orders only 24 of 35 clear pairs of films rightly, and wrongly makes nitride faster than silica in dilute HF, and Ge slower than Si in H₂O₂.", "In our oxidations by peroxides, ωB97M-V is on average 14 kJ/mol (about 12% of the barrier) above CCSD(T) at 100 highest saddles whose O–O is over 1.7 Å, by up to 49, but on average level with it at 292 shorter ones. So a barrier with a long O–O is probably too high, and its choice between two mechanisms with unlike O–O lengths is unreliable.", "The products' complex is the lowest oxidised form that was found, which may lie further steps beyond the last saddle.", "The etchant's parts start together, and the cost of bringing them together from a dilute bath is left out."], "members": [{"member": "Si(SiH₃)(OH)₂–SiH₃", "note": "Oxidation in several steps. Its zero leaves out the coming together of H₂O₂ and H₃O⁺ from a dilute bath, whose free energy is +17 kJ/mol by ωB97M-V at 1 mol/L, from three waters round each.", "ωB97M-V": 97.4, "PBE0-D3(BJ)": 84.7, "r²SCAN-D4": 55.2, "LC-ωPBE-D3(BJ)": 115.3, "ωB97M-V in C-PCM": 97.8}, {"member": "Si(SiH₃)F₂–SiH₃", "note": "Oxidation in several steps. Its zero leaves out the coming together of H₂O₂ and H₃O⁺ from a dilute bath, whose free energy is +17 kJ/mol by ωB97M-V at 1 mol/L, from three waters round each.", "ωB97M-V": 90.2, "PBE0-D3(BJ)": 77.6, "r²SCAN-D4": 48.5, "LC-ωPBE-D3(BJ)": 102.5, "ωB97M-V in C-PCM": 113.4}], "agreement": {"margin": 4.0, "all methods": {"on_each_member's_sign": {"agree": 2, "disagree": 0}, "on_each_pair's_order": {"agree": 0, "disagree": 1}}, "PBE0-D3(BJ) against ωB97M-V": {"on_each_member's_sign": {"agree": 2, "disagree": 0}, "on_each_pair's_order": {"agree": 1, "disagree": 0}, "mean_difference": -12.7, "mean_absolute_difference_as_percent_of_the_mean_size": 13.5, "mean_absolute_difference_in_changes_between_members_as_percent_of_their_mean_size": 1.4}, "r²SCAN-D4 against ωB97M-V": {"on_each_member's_sign": {"agree": 2, "disagree": 0}, "on_each_pair's_order": {"agree": 1, "disagree": 0}, "mean_difference": -42.0, "mean_absolute_difference_as_percent_of_the_mean_size": 44.7, "mean_absolute_difference_in_changes_between_members_as_percent_of_their_mean_size": 6.9}, "LC-ωPBE-D3(BJ) against ωB97M-V": {"on_each_member's_sign": {"agree": 2, "disagree": 0}, "on_each_pair's_order": {"agree": 1, "disagree": 0}, "mean_difference": 15.1, "mean_absolute_difference_as_percent_of_the_mean_size": 16.1, "mean_absolute_difference_in_changes_between_members_as_percent_of_their_mean_size": 77.8}, "ωB97M-V in C-PCM against ωB97M-V": {"on_each_member's_sign": {"agree": 2, "disagree": 0}, "on_each_pair's_order": {"agree": 0, "disagree": 1}, "mean_difference": 11.8, "mean_absolute_difference_as_percent_of_the_mean_size": 12.6, "mean_absolute_difference_in_changes_between_members_as_percent_of_their_mean_size": 316.7}}}, {"quantity": "the path's highest free energy above the separate reactants at 25 °C, in kJ/mol", "methods_and_checks": ["Each cluster is a free molecule, whose name gives the bond that breaks after a dash, or as atoms 1 and 2 of its SMILES, and one step's rate isn't a film's etch rate. The functionals' values are def2-TZVPD single points by PySCF 2.15.1, in SMD water unless another continuum is named, on B3LYP-D4's structures, which a learned potential proposed, and with B3LYP-D4's vibrations. Any CCSD(T) is Psi4 1.11's DLPNO, with MP2's correction to the basis limit and ωB97M-V's solvation. The separate reactants are the cluster alone, and the etchant with its waters, each at 1 mol/L but for water, which is pure. Every method's barrier is along the path whose top is the lowest found by ωB97M-V, though it may start from a minimum beside that path, and every method's highest free energy is on that same path, which needn't be the lowest by the other methods. These calculations missed their check against measurements. ωB97M-V's barriers are 13 kJ/mol (17%) off on average for molecules in water, and order 49 of 53 clearly different pairs rightly, but its differences are about as far off as the measured ones are large. Against films' etch rates it's 27 kJ/mol (30%) off for Si, Ge and their compounds, and 44 (54%) too low for metals' oxides. It orders only 24 of 35 clear pairs of films rightly, and wrongly makes nitride faster than silica in dilute HF, and Ge slower than Si in H₂O₂.", "In our oxidations by peroxides, ωB97M-V is on average 14 kJ/mol (about 12% of the barrier) above CCSD(T) at 100 highest saddles whose O–O is over 1.7 Å, by up to 49, but on average level with it at 292 shorter ones. So a barrier with a long O–O is probably too high, and its choice between two mechanisms with unlike O–O lengths is unreliable.", "The products' complex is the lowest oxidised form that was found, which may lie further steps beyond the last saddle.", "The etchant's parts start together, and the cost of bringing them together from a dilute bath is left out."], "members": [{"member": "Si(SiH₃)(OH)₂–SiH₃", "ωB97M-V": 97.4, "PBE0-D3(BJ)": 84.7, "r²SCAN-D4": 55.2, "LC-ωPBE-D3(BJ)": 115.3, "ωB97M-V in C-PCM": 97.8}, {"member": "Si(SiH₃)F₂–SiH₃", "ωB97M-V": 90.2, "PBE0-D3(BJ)": 77.6, "r²SCAN-D4": 48.5, "LC-ωPBE-D3(BJ)": 102.5, "ωB97M-V in C-PCM": 113.4}], "agreement": {"margin": 4.0, "all methods": {"on_each_member's_sign": {"agree": 2, "disagree": 0}, "on_each_pair's_order": {"agree": 0, "disagree": 1}}, "PBE0-D3(BJ) against ωB97M-V": {"on_each_member's_sign": {"agree": 2, "disagree": 0}, "on_each_pair's_order": {"agree": 1, "disagree": 0}, "mean_difference": -12.7, "mean_absolute_difference_as_percent_of_the_mean_size": 13.5, "mean_absolute_difference_in_changes_between_members_as_percent_of_their_mean_size": 1.4}, "r²SCAN-D4 against ωB97M-V": {"on_each_member's_sign": {"agree": 2, "disagree": 0}, "on_each_pair's_order": {"agree": 1, "disagree": 0}, "mean_difference": -42.0, "mean_absolute_difference_as_percent_of_the_mean_size": 44.7, "mean_absolute_difference_in_changes_between_members_as_percent_of_their_mean_size": 6.9}, "LC-ωPBE-D3(BJ) against ωB97M-V": {"on_each_member's_sign": {"agree": 2, "disagree": 0}, "on_each_pair's_order": {"agree": 1, "disagree": 0}, "mean_difference": 15.1, "mean_absolute_difference_as_percent_of_the_mean_size": 16.1, "mean_absolute_difference_in_changes_between_members_as_percent_of_their_mean_size": 77.8}, "ωB97M-V in C-PCM against ωB97M-V": {"on_each_member's_sign": {"agree": 2, "disagree": 0}, "on_each_pair's_order": {"agree": 0, "disagree": 1}, "mean_difference": 11.8, "mean_absolute_difference_as_percent_of_the_mean_size": 12.6, "mean_absolute_difference_in_changes_between_members_as_percent_of_their_mean_size": 316.7}}}]}